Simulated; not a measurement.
{"formula": "La4Ge2As", "space_group": "I-42d", "property": "orbital make-up of the electronic states", "method": {"name": "r²SCAN, with Löwdin's projections of the states", "program": "our DFT code", "known_error": "In our tests on 61 crystals, our DFT code and VASP agreed within 0.05 eV on a centre and 1 point on a share nine times in ten, but another choice of orbitals often changes a share by 10 to 60% of itself, and typically moves a centre by 0.1 eV, or by 0.3 for an early metal's d and 0.7 for a metal's p."}, "notes": ["Our DFT code projects the states on free atoms' orbitals, made orthogonal by Löwdin's method, and our own script averages over energy, so counts and shares are approximate.", "A shell's centre is the mean energy of the middle 80% of its filled states, over all its element's atoms, and its marks are the means around their 10% and 90% points. Its count includes its share of the bonds, so a formally empty shell has one too.", "Energies are from the Fermi level, and states are counted down to −12 eV, or −17 for La 5d, Ge 4s, Ge 4p, As 4s and As 4p. A shell may have gaps between its marks, so its centre is a mean and needn't be a level. Weight in a distant band can pull a mark far out, and the centre too.", "Densities of states are of both spins, and are converged to about 5%, except beside narrow peaks and in dips. Those at the Fermi level are averaged over about 0.1 eV, so beside a steep edge they take in its tail.", "The rest of the states lies in shells that aren't named, such as most elements' outer s, or in no orbital, as between the atoms. Most metals' empty p shells aren't projected on, so their neighbours' counts and shares take in part of that weight.", "The d shell of La is wide enough to take in part of the neighbours' states, so its weight in the filled states and at the Fermi level can be too high.", "The f shell of La is empty in the free atom, so its count is mixed in from other states, and its weight in the filled states and at the Fermi level depends much on the projection."], "caution": "The crystal's structure or ground state is in some doubt; see the notes after the results.", "structure": {"cell": {"a": 9.344, "c": 9.33}, "sites": [["La", "16e", 0.0676, 0.1846, 0.3095], ["Ge", "8d", 0.3742, 0.25, 0.125], ["As", "4a", 0, 0, 0]], "relaxed_in": "r²SCAN", "starting_structure": "a guess, made by putting other elements into another crystal's structure, and relaxing or resizing it with learned potentials"}, "values": {"filled_shells": {"La 5d": {"electrons_per_atom": 2.0, "centre_eV": null, "lower_mark_eV": null, "upper_mark_eV": -0.5}, "La 4f": {"electrons_per_atom": 0.2, "centre_eV": -1.58, "lower_mark_eV": -4.3, "upper_mark_eV": -0.5}, "Ge 4s": {"electrons_per_atom": 1.4, "centre_eV": -7.85, "lower_mark_eV": -8.1, "upper_mark_eV": -7.4}, "Ge 4p": {"electrons_per_atom": 3.0, "centre_eV": -1.63, "lower_mark_eV": -2.7, "upper_mark_eV": -1.0}, "As 4s": {"electrons_per_atom": 1.5, "centre_eV": -10.62, "lower_mark_eV": -10.7, "upper_mark_eV": -10.4}, "As 4p": {"electrons_per_atom": 3.7, "centre_eV": -2.76, "lower_mark_eV": -3.4, "upper_mark_eV": -1.6}}, "states_at_the_fermi_level_per_eV_per_atom": 0.87, "mean_states_per_eV_per_atom_in_ranges_from_the_fermi_level": {"−1.5 to 0 eV": 0.62, "−0.3 to 0 eV": 0.47, "0 to 0.3 eV": 1.08, "0 to 1.5 eV": 1.05}, "shares_at_the_fermi_level_percent": {"La 5d": 82, "La 4f": 7, "Ge 4p": 5, "As 4p": 1, "the rest": 4}, "states_at_the_fermi_level_per_eV_per_atom_of_its_element": {"La 5d": 1.25, "La 4f": 0.1, "Ge 4s": 0.009, "Ge 4p": 0.14, "As 4s": 0.01, "As 4p": 0.087}}, "ground_state": {"method": "r²SCAN", "program": "our DFT code", "energy_above_hull_meV_per_atom": 14, "magnetic_order": "ferromagnetic", "kind_of_order_is_decided_in_this_method": false}, "notes_on_the_results": {"notes": ["Part of La 5d lies far down, among the s bands, which pull its lower mark down to −6.4 eV, and can pull its centre too, which comes out at −2.14 eV, so neither is given as a value.", "Within 1.5 eV of the Fermi level the density of states, per eV and atom and averaged over about 0.1 eV, is highest (1.98) at the upper end of that range. Within 1.5 eV of the Fermi level it is lowest (0.015) at −0.45 eV.", "The remaining notes are on the crystal's structure and ground state.", "The magnetic order is undecided, since the lowest states are too close to rank with confidence. DFT often gives a metal weak moments that the real one lacks, so this one's may not be real."]}, "run_times": {"this_property": ["Our DFT code, r²SCAN single point with density of states (14 atoms, 6×6×6 k-mesh, 10×10×10 k-mesh for the density of states, spin-polarised): 3.6 min on 16 vCPUs (AMD EPYC)."]}}